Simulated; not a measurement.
{"material": "I4₁/amd Sn(100) on Fm-3m CeO₂(111)", "family": "metals on semiconductors and insulators", "design": {"substrate": "CeO2", "film": "Sn", "fit": 1}, "method": "One abrupt interface between two stoichiometric slabs in vacuum, at 0 K, with the film strained to the substrate. Indices are on the axes of each space group's standard setting. Each crystal was relaxed beforehand in r²SCAN+rVV10 in VASP. The learned potential PET-MAD ranked its faces and endings, and with D3 chose the arrangement, and but for magnetic metals and some other magnets set the film's thinning and inner displacements and each slab's far face, which DFT holds as they are. r²SCAN+rVV10 in our DFT code (PAW, 480 eV, dipole correction) relaxed up to 6 Å on each side of the interface, and the same atoms of each slab alone, for up to three pairs of endings. The values are those of the pair with the highest work of separation less the cost of its two cuts, which is the potential's less what the bare slabs gain in DFT. Band edges are those of the unstrained bulk crystals in HSE06, plus any spin–orbit shift from r²SCAN in VASP, lined up by the atoms' potentials in each slab's middle, and followed to the interface along any field there.", "check_against_measurements": {"summary": "The barriers were compared with published measurements on 249 pairs, whatever face was measured and with a pair's two barriers related by its measured gap, and were 0.45 eV off for electrons and 0.53 for holes (root mean square), with the largest misses on wide gaps. Their differences between two substrates under one metal beat predicting none, though for electrons only narrowly without the gaps of over 5 eV, but those between two metals on one substrate didn't: they were 0.44 eV off against 0.38, though 70% of those measured at 0.2 eV or more had the right sign. The works were compared with those of 62 pairs, mostly from liquid drops on ceramics or glass and then raised by 28% (the median by which the solid metals' calculated surface energies exceed their liquids' measured surface tensions), and were 0.76 J/m² too high on average, most of all on nitrides, SiC and diamond, and their differences were worse than predicting none (1.04 against 0.54 J/m²). The dipole is unchecked. Where two metals' barriers were calculated to differ by 0.65 eV or more, the measured difference was typically a third of that, so a ranking of metals is the calculation's, and may not hold in real contacts. The 25 electron barriers that were calculated at 0.6 eV or less, with 1.5 eV or more for holes, were 0.5 eV too low on average. About a fifth of the library was added after this comparison: most of its magnets, ordered alloys and semimetals, every crystal of over 24 atoms, and those with Pr, Nd or a noble gas. Eleven electron barriers with those metals, seven of them Cr's, were then 0.77 eV off, or 0.43 without Cr on BN, which was 2.2 eV too low. Three more were stopped unfinished.", "properties": {"electron barrier": {"bar": "missed, with an error in a change of substrate of 0.63 eV, against a bar of 0.40 and 1.31 for predicting no change", "least_change_taken_as_resolved": "0.65 eV"}, "hole barrier": {"bar": "missed, with an error in a change of substrate of 0.80 eV, against a bar of 0.40 and 1.71 for predicting no change", "least_change_taken_as_resolved": "0.8 eV"}}, "failed": {"a barrier's change between two metals on one substrate": "an error of 0.44 eV, against a bar of 0.40 and 0.38 for predicting no change", "work of separation": "an error in a change of 1.04 J/m², against a bar of 0.45 and 0.54 for predicting no change"}}, "known_limit": "Against measurements of liquid metals on crystals with a gap, this method's works of separation did worse than predicting no change. They are those of ideal, clean faces, and can be many times the measured ones, above all on diamond, SiC and nitrides.", "warnings": ["Nothing tests how far the two crystals would react in time, or whether this interface could be grown. Other faces, endings or oxygen contents can give very different values."], "caution": "Some of these results are doubtful; see the notes after them.", "substrate": {"formula": "CeO2", "space_group": "Fm-3m", "lattice_lengths_A": [5.422, 5.422, 5.422], "face": "(111)", "cells_in_the_ending": 1, "outer_planes_before_relaxing": "O, Ce at 0.8 Å, O at 1.6 Å", "on_the_relaxed_bare_face": "each element's outermost atom lies at a depth of 0.0 Å for O and 0.8 Å for Ce", "hse06_gap_eV": 3.48, "r2scan_rvv10_gap_without_spin_orbit_coupling_eV": 2.23, "spin_orbit_coupling_included": true, "bare_ionisation_energy_eV": 7.22, "bare_electron_affinity_eV": 3.74}, "film": {"formula": "Sn", "space_group": "I4_1/amd", "lattice_lengths_A": [5.836, 5.836, 3.185], "face": "(100)", "cells_in_the_ending": 1, "outer_planes_before_relaxing": "Sn₂, Sn₂ at 2.9 Å", "note": "The lattice lengths are the unstrained crystal's, and the bare levels the strained film's.", "bare_work_function_eV": 4.25}, "fit": "2 cells of Sn(100) on 3 of CeO₂(111), with [01-1] along [1-21], in 38.2 Å² and 70 atoms; the film is strained by +4.2% and −1.5% in the plane and −0.8% along its normal", "values": {"electron_barrier_eV": 0.75, "hole_barrier_eV": 2.72, "work_of_separation_J_per_m2": 0.82, "shortest_distance_across_A": 2.15, "interface_dipole_eV": -0.24}, "standard_errors": {"electron_barrier_eV": 0.2, "hole_barrier_eV": 0.2, "interface_dipole_eV": 0.2}, "definitions": {"electron_barrier_eV": "The substrate's conduction edge less the Fermi level.", "hole_barrier_eV": "The Fermi level less the substrate's valence edge.", "work_of_separation_J_per_m2": "The energy to part the interface into two relaxed slabs, with the film still strained.", "shortest_distance_across_A": "The shortest distance between an atom of the substrate and one of the film.", "interface_dipole_eV": "How far joining raises the film's levels against the substrate's, from where a common vacuum level puts them.", "standard_errors": "Rough allowances for tied endings, a field in a slab, charge in r²SCAN's bands or a semimetal's gap on the k-mesh. They aren't statistical, and leave out the method's own error."}, "search": ["the learned potential PET-MAD, with D3's dispersion, relaxed 32 placings, and has a work of separation of 1.11 J/m² for this one", "CeO₂ ends, before relaxing and in one cell of its face, in O, Ce at 0.8 Å, O at 1.6 Å", "Sn ends, before relaxing and in one cell of its face, in Sn₂, Sn₂ at 2.9 Å"], "other_endings": [], "bonding": "shortest distance across 2.15 Å (Sn–O, the film's atom first); contacts within 1.17 times their covalent radii and 0.7 Å of both atoms' shortest: Sn–O 7.9 per nm² at 2.15–2.18 Å, Sn–Ce 2.6 per nm² at 3.93 Å", "structure": {"cell_A": [[0.0, 6.641, 0.0], [-5.751, -3.32, 0.0], [0.0, 0.0, 43.2]], "symbols": "O Ce O O Ce O O Ce O O Ce O O Ce O O Ce O O Ce O O Ce O O Ce O O Ce O O Ce O O Ce O O Ce O O Ce O O Ce O O Ce O O Ce O O Ce O Sn Sn Sn Sn Sn Sn Sn Sn Sn Sn Sn Sn Sn Sn Sn Sn", "substrate_atoms": 54, "positions_from_the_learned_potential_A": [[-3.83, 0.0, 7.33], [-1.92, 1.11, 8.09], [-3.83, 2.21, 8.89], [-1.92, 1.11, 10.41], [-3.84, 2.22, 11.2], [-3.83, -0.0, 11.98], [-3.83, 2.21, 13.54], [-3.83, 0.0, 14.32], [-1.92, 1.11, 15.1], [-3.83, 0.0, 16.67], [-1.92, 1.11, 17.45], [-3.83, 2.21, 18.24], [-1.92, 1.11, 19.83], [-3.83, 2.22, 20.55], [-3.83, -0.0, 21.43], [-3.82, 2.22, 22.99], [-3.83, -0.0, 23.66], [-1.91, 1.06, 24.68], [-5.75, 3.32, 7.33], [-3.83, 4.43, 8.09], [-5.75, -1.11, 8.89], [-3.83, -2.21, 10.41], [-0.0, 2.22, 11.2], [-5.75, 3.32, 11.98], [0.0, 2.21, 13.54], [-0.0, 0.0, 14.32], [-3.83, 4.43, 15.1], [-0.0, 0.0, 16.67], [-3.83, -2.21, 17.45], [0.0, 2.21, 18.24], [-3.83, 4.43, 19.83], [-0.01, 2.22, 20.55], [-5.75, 3.32, 21.43], [-0.02, 2.22, 22.98], [-0.0, 0.01, 23.66], [-3.87, -2.19, 24.68], [-1.91, 3.32, 7.33], [-5.75, 1.11, 8.09], [-1.92, 5.54, 8.89], [-5.75, 1.11, 10.41], [-1.92, -1.1, 11.2], [-1.92, 3.32, 11.98], [-1.92, 5.53, 13.54], [-1.92, 3.32, 14.32], [-5.75, 1.11, 15.1], [-1.92, 3.32, 16.67], [0.0, 4.43, 17.45], [-1.92, 5.53, 18.24], [-5.75, 1.11, 19.83], [-1.92, 5.52, 20.55], [-1.92, 3.32, 21.44], [-1.92, 5.52, 22.98], [-1.92, 3.32, 23.71], [-5.74, 1.11, 24.67], [-4.47, -1.48, 35.87], [-4.07, 2.07, 35.87], [-4.55, 1.79, 32.95], [-3.98, -1.2, 32.95], [-4.5, -1.53, 30.05], [-4.02, 2.08, 30.01], [-5.38, 1.32, 26.76], [-4.37, -1.83, 26.75], [-1.59, 0.18, 35.87], [-1.19, 3.73, 35.87], [-1.67, 3.45, 32.95], [-1.1, 0.46, 32.95], [-1.64, 0.17, 30.05], [-0.88, 3.91, 30.16], [-2.14, 3.19, 27.68], [-1.85, 0.45, 26.75]], "relaxed_positions_A": [[-3.83, 0.0, 7.33], [-1.92, 1.11, 8.09], [-3.83, 2.21, 8.89], [-1.92, 1.11, 10.41], [-3.84, 2.22, 11.2], [-3.83, -0.0, 11.98], [-3.83, 2.21, 13.54], [-3.83, 0.0, 14.32], [-1.92, 1.11, 15.1], [-3.83, 0.0, 16.67], [-1.92, 1.11, 17.45], [-3.83, 2.21, 18.24], [-1.91, 1.11, 19.82], [-3.82, 2.22, 20.57], [-3.83, 0.0, 21.42], [-3.81, 2.22, 23.0], [-3.82, -0.0, 23.66], [-1.9, 1.07, 24.68], [-5.75, 3.32, 7.33], [-3.83, 4.43, 8.09], [-5.75, -1.11, 8.89], [-3.83, -2.21, 10.41], [-0.0, 2.22, 11.2], [-5.75, 3.32, 11.98], [0.0, 2.21, 13.54], [0.0, 0.0, 14.32], [-3.83, 4.43, 15.1], [0.0, 0.0, 16.67], [-3.83, -2.21, 17.45], [0.0, 2.21, 18.24], [-3.83, 4.43, 19.82], [-0.0, 2.22, 20.57], [-5.74, 3.32, 21.42], [-0.01, 2.22, 22.99], [0.01, 0.0, 23.66], [-3.85, -2.19, 24.67], [-1.91, 3.32, 7.33], [-5.75, 1.11, 8.09], [-1.92, 5.54, 8.89], [-5.75, 1.11, 10.41], [-1.92, -1.1, 11.2], [-1.92, 3.32, 11.98], [-1.92, 5.53, 13.54], [-1.92, 3.32, 14.32], [-5.75, 1.11, 15.1], [-1.92, 3.32, 16.67], [0.0, 4.43, 17.45], [-1.92, 5.53, 18.24], [-5.75, 1.11, 19.82], [-1.91, 5.53, 20.57], [-1.91, 3.32, 21.43], [-1.91, 5.52, 22.99], [-1.91, 3.32, 23.72], [-5.73, 1.12, 24.65], [-4.58, -1.5, 35.9], [-4.18, 2.05, 35.9], [-4.66, 1.77, 32.99], [-4.09, -1.22, 32.99], [-4.55, -1.55, 30.06], [-4.09, 2.12, 30.01], [-5.38, 1.34, 26.76], [-4.36, -1.78, 26.75], [-1.71, 0.16, 35.9], [-1.31, 3.71, 35.9], [-1.79, 3.43, 32.99], [-1.21, 0.44, 32.99], [-1.82, 0.12, 30.08], [-0.91, 3.89, 30.17], [-2.12, 3.19, 27.64], [-1.78, 0.43, 26.77]], "largest_force_eV_per_A": 0.043}, "notes_on_the_results": {"warnings": ["The Fermi level has reached r²SCAN's own conduction band, whose carriers hold it back, so the barriers are less sure. The edges are read just behind the relaxed atoms."]}, "run_times": ["structure search with the learned potential PET-MAD and D3 (70 atoms): 93 s on 16 vCPUs (Intel Xeon).", "r²SCAN+rVV10 potentials and edges of a bulk crystal in our DFT code (3 atoms): 14 s on 16 vCPUs (AMD EPYC).", "HSE06 band edges of a bulk crystal in our DFT code (3 atoms): 74 s on 16 vCPUs (AMD EPYC).", "r²SCAN+rVV10 relaxation of a slab in our DFT code, 2 runs (54 to 70 atoms): 330 to 3,016 s each on 16 vCPUs (AMD EPYC, Intel Xeon).", "r²SCAN+rVV10 single point of a slab in our DFT code, 2 runs (54 to 70 atoms): 281 to 2,369 s each on 16 vCPUs (AMD EPYC, Intel Xeon).", "r²SCAN+rVV10 relaxation of a slab in our DFT code (16 atoms): 38 s on 16 vCPUs (Intel Xeon).", "r²SCAN+rVV10 single point of a slab in our DFT code (16 atoms): 28 s on 16 vCPUs (Intel Xeon)."]}